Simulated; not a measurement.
{"material": "F-43m AlSb(111)B on R-3 NiTiO₃(0001)", "family": "junctions of semiconductors and insulators", "design": {"substrate": "NiTiO3", "film": "AlSb", "fit": 1}, "method": "One abrupt interface between two stoichiometric slabs in vacuum, at 0 K, with the film strained to the substrate. Indices are on the axes of each space group's standard setting. Each crystal was relaxed beforehand in r²SCAN+rVV10 in VASP. The learned potential PET-MAD ranked its faces and endings, and with D3 chose the arrangement, and but for magnetic metals and some other magnets set the film's thinning and inner displacements and each slab's far face, which DFT holds as they are. r²SCAN+rVV10 in our DFT code (PAW, 480 eV, dipole correction) relaxed up to 6 Å on each side of the interface, and the same atoms of each slab alone, for up to three pairs of endings. The values are those of the pair with the highest work of separation less the cost of its two cuts, which is the potential's less what the bare slabs gain in DFT. Band edges are those of the unstrained bulk crystals in HSE06, plus any spin–orbit shift from r²SCAN in VASP, lined up by the atoms' potentials in each slab's middle, and followed to the interface along any field there.", "check_against_measurements": {"summary": "The valence offsets were compared with published measurements on 103 pairs, whatever face was measured, and the conduction offsets on 40, many of them derived from measured gaps. They were 0.91 and 0.93 eV off (root mean square). Half of the valence offsets were within 0.38 eV, but 19 missed by over 1 eV, and the worst by 3.9 eV. Sorted afterwards, those with a face that is said to be made neutral by a partly filled plane, or with a warning of a field, did no better than predicting no change, and those with a gap of over 6 eV were about 1.2 eV off. The work and the dipole are unchecked. About a fifth of the library was added after this comparison: most of its magnets, ordered alloys and semimetals, every crystal of over 24 atoms, and those with Pr, Nd or a noble gas.", "properties": {"valence offset": {"bar": "missed, with a mean error in a change of 0.92 eV, against a bar of 0.35 and 1.76 for predicting no change", "least_change_taken_as_resolved": "0.95 eV"}, "conduction offset": {"bar": "missed, with a mean error in a change of 0.70 eV, against a bar of 0.35 and 1.42 for predicting no change", "least_change_taken_as_resolved": "0.95 eV"}}}, "known_limit": "Our DFT code often warns that a k-mesh, which is shifted off Γ, lacks the crystal's symmetry. For 107 bulk crystals with that warning, the HSE06 gaps were within 0.1 eV of VASP's. Its effect on the slabs is untested.", "warnings": ["HSE06 can miss a magnet's gap by over 1 eV. It makes those of iron(III)'s and chromium(III)'s oxides too wide, and those of manganese(II)'s compounds too narrow.", "Nothing tests how far the two crystals would react in time, or whether this interface could be grown. Other faces, endings or oxygen contents can give very different values."], "caution": "Some of these results are doubtful; see the notes after them.", "substrate": {"formula": "NiTiO3", "space_group": "R-3", "lattice_lengths_A": [5.018, 5.018, 13.658], "face": "(0001)", "cells_in_the_ending": 1, "outer_planes_before_relaxing": "Ni, O₃ at 0.9 Å, Ti at 1.7 Å, Ti at 2.4 Å", "on_the_relaxed_bare_face": "each element's outermost atom lies at a depth of 0.0 Å for Ni, 0.5 Å for O and 1.3 Å for Ti", "hse06_gap_eV": 4.17, "r2scan_rvv10_gap_without_spin_orbit_coupling_eV": 2.34, "spin_orbit_coupling_included": false, "bare_ionisation_energy_eV": 6.54, "bare_electron_affinity_eV": 2.37}, "film": {"formula": "AlSb", "space_group": "F-43m", "lattice_lengths_A": [6.165, 6.165, 6.165], "face": "(111)B", "cells_in_the_ending": 4, "outer_planes_before_relaxing": "Al, Sb₄ at 2.7 Å", "on_the_relaxed_bare_face": "each element's outermost atom lies at a depth of 0.0 Å for Al and 0.8 Å for Sb", "note": "The lattice lengths are the unstrained crystal's, and the bare levels the strained film's.", "hse06_gap_eV": 1.55, "r2scan_rvv10_gap_without_spin_orbit_coupling_eV": 1.45, "spin_orbit_coupling_included": true, "bare_ionisation_energy_eV": 4.8, "bare_electron_affinity_eV": 3.25}, "fit": "4 cells of AlSb(111)B on 3 of NiTiO₃(0001), with [1-10] along [10-10], in 65.4 Å² and 176 atoms; the film is strained by −0.3% and −0.3% in the plane and +0.2% along its normal", "values": {"valence_offset_eV": 2.66, "conduction_offset_eV": 0.04, "work_of_separation_J_per_m2": 1.69, "shortest_distance_across_A": 1.79, "interface_dipole_eV": 0.92, "alignment": "between types I and II, as the two conduction edges are nearly level"}, "standard_errors": {}, "definitions": {"valence_offset_eV": "The film's valence edge less the substrate's.", "conduction_offset_eV": "The film's conduction edge less the substrate's.", "work_of_separation_J_per_m2": "The energy to part the interface into two relaxed slabs, with the film still strained.", "shortest_distance_across_A": "The shortest distance between an atom of the substrate and one of the film.", "interface_dipole_eV": "How far joining raises the film's levels against the substrate's, from where a common vacuum level puts them."}, "search": ["the learned potential PET-MAD, with D3's dispersion, relaxed 32 placings of 2 pairs of endings, and has a work of separation of 1.54 J/m² for this one", "NiTiO₃ ends, before relaxing and in one cell of its face, in Ni, O₃ at 0.9 Å, Ti at 1.7 Å, Ti at 2.4 Å", "AlSb(111)B is made neutral by a partly filled outer plane, and ends, before relaxing and in 4 cells of its face, in Al, Sb₄ at 2.7 Å", "the potential has no spin, and was given Mg in place of Ni"], "other_endings": ["in the same DFT with AlSb ending in Sb₃, Al₄ at 0.9 Å, which ranks 1.38 J/m² behind: valence offset +0.90 eV, conduction offset −1.71 eV, dipole −0.08 eV and work of separation 0.43 J/m², with a bare ionisation energy of 5.56 eV for AlSb and Sb–Ni nearest across (its joined cell's furthest atom, of Al, moved 0.74 Å; less sure, for a field in a slab, next to no gap in the joined cell and states deep in a bare slab's gap)"], "bonding": "shortest distance across 1.79 Å (Al–O, the film's atom first); contacts within 1.17 times their covalent radii and 0.7 Å of both atoms' shortest: Al–O 4.6 per nm² at 1.79–1.80 Å, Sb–Ni 4.6 per nm² at 2.63 Å", "magnetism": ["bulk NiTiO₃ is antiferromagnetic, with 1.6 µB on Ni, which came lowest from 8 collinear starts in VASP's r²SCAN before it was relaxed, by 3 meV for each magnetic atom; longer and non-collinear orders weren't tried, and the real crystal's may differ", "in our DFT code's spheres, which differ from VASP's, its magnetic atoms nearest the interface have 1.5 µB on Ni, against 1.5 µB on Ni at the bare face; inside the slab they have 1.6 µB on Ni", "NiTiO₃'s cells are counted as magnetic ones, and its slab's moments needn't cancel", "with spins started as in the bulk, the joined cell has 0.0 µB, and its parts 0.0"], "moments_of_the_structures_atoms_bohr_magnetons": [1.54, 0.07, 0.07, 0.08, 0.01, -0.04, -0.07, -0.07, -0.07, -1.62, -1.63, -0.07, -0.07, -0.07, -0.04, 0.05, 0.07, 0.07, 0.07, 1.62, 1.62, 0.07, 0.07, 0.07, 0.05, -0.04, -0.07, -0.07, -0.07, -1.62, -1.62, -0.07, -0.07, -0.07, -0.06, 0.01, 0.02, 0.02, 0.02, 1.47, 1.54, 0.07, 0.07, 0.08, 0.01, -0.04, -0.07, -0.07, -0.07, -1.62, -1.63, -0.07, -0.07, -0.07, -0.04, 0.05, 0.07, 0.07, 0.07, 1.62, 1.62, 0.07, 0.07, 0.07, 0.05, -0.04, -0.07, -0.07, -0.07, -1.62, -1.62, -0.07, -0.07, -0.07, -0.03, 0.01, 0.05, 0.05, 0.05, 1.47, 1.54, 0.07, 0.07, 0.08, 0.01, -0.04, -0.07, -0.07, -0.07, -1.62, -1.63, -0.07, -0.07, -0.07, -0.04, 0.05, 0.07, 0.07, 0.07, 1.62, 1.61, 0.07, 0.07, 0.07, 0.05, -0.04, -0.07, -0.07, -0.07, -1.62, -1.62, -0.07, -0.07, -0.07, -0.04, 0.01, 0.05, 0.05, 0.05, 1.47, 0.0, 0.0, 0.0, 0.0, 0.0, 0.0, 0.0, 0.0, 0.0, 0.0, 0.0, 0.0, 0.0, 0.0, 0.0, 0.0, 0.0, 0.0, 0.0, 0.0, 0.0, 0.0, 0.0, 0.0, 0.0, 0.0, 0.0, 0.0, 0.0, 0.0, 0.0, 0.0, 0.0, 0.0, 0.0, 0.0, 0.0, 0.0, 0.0, 0.0, 0.0, 0.0, -0.0, 0.01, 0.01, 0.01, 0.01, 0.01, 0.01, 0.01, 0.01, 0.03, 0.03, 0.03, 0.01, 0.0], "structure": {"cell_A": [[7.528, 4.346, 0.0], [-7.528, 4.346, 0.0], [0.0, 0.0, 56.0]], "symbols": "Ni O O O Ti Ti O O O Ni Ni O O O Ti Ti O O O Ni Ni O O O Ti Ti O O O Ni Ni O O O Ti Ti O O O Ni Ni O O O Ti Ti O O O Ni Ni O O O Ti Ti O O O Ni Ni O O O Ti Ti O O O Ni Ni O O O Ti Ti O O O Ni Ni O O O Ti Ti O O O Ni Ni O O O Ti Ti O O O Ni Ni O O O Ti Ti O O O Ni Ni O O O Ti Ti O O O Ni Al Al Al Sb Sb Sb Sb Al Al Al Al Sb Sb Sb Sb Al Al Al Al Sb Sb Sb Sb Al Al Al Al Sb Sb Sb Sb Al Al Al Al Sb Sb Sb Sb Al Al Al Al Sb Sb Sb Sb Al Al Al Al Sb Sb Sb Sb Al", "substrate_atoms": 120, "positions_from_the_learned_potential_A": [[-0.0, 5.8, 7.33], [-3.39, 3.08, 7.69], [1.85, 5.75, 7.69], [-5.99, 4.21, 7.69], [2.51, 7.24, 8.52], [2.51, 4.35, 9.03], [-4.18, 4.21, 9.9], [3.23, 5.86, 9.9], [0.95, 7.32, 9.9], [-0.0, 5.8, 10.86], [-5.02, 2.9, 11.38], [-0.82, 4.49, 12.33], [-0.72, 7.16, 12.33], [1.54, 5.74, 12.33], [0.0, 8.69, 13.12], [-0.0, 5.79, 13.74], [-1.69, 5.65, 14.53], [0.72, 7.33, 14.53], [0.97, 4.4, 14.53], [2.51, 7.24, 15.48], [2.51, 4.35, 15.93], [1.69, 5.94, 16.88], [-5.74, 4.26, 16.88], [-3.48, 2.84, 16.88], [0.0, 5.79, 17.67], [2.51, 7.24, 18.29], [0.82, 7.1, 19.08], [0.72, 4.43, 19.08], [-1.54, 5.85, 19.08], [-0.0, 8.68, 19.98], [-0.03, 5.77, 20.54], [-3.36, 3.04, 21.47], [1.8, 5.74, 21.47], [-5.97, 4.26, 21.48], [2.51, 7.24, 22.17], [2.52, 4.33, 22.88], [-4.25, 4.22, 23.85], [3.27, 5.92, 23.85], [0.99, 7.25, 23.85], [-0.16, 5.67, 24.53], [2.51, 1.45, 7.33], [-0.88, 7.43, 7.69], [-3.17, 5.75, 7.69], [4.05, 4.21, 7.69], [5.02, 2.9, 8.52], [-2.51, 4.35, 9.03], [5.86, 4.21, 9.9], [-1.79, 5.86, 9.9], [3.46, 2.97, 9.9], [2.51, 1.45, 10.86], [5.02, 2.9, 11.38], [-5.84, 4.49, 12.33], [1.79, 2.81, 12.33], [-3.48, 5.74, 12.33], [2.51, 4.35, 13.12], [2.51, 1.45, 13.74], [0.82, 1.31, 14.53], [3.23, 2.98, 14.53], [-4.05, 4.4, 14.53], [-2.51, 7.24, 15.48], [-2.51, 4.35, 15.93], [-3.33, 5.94, 16.88], [4.3, 4.26, 16.88], [-0.97, 7.19, 16.88], [-5.02, 5.79, 17.67], [5.02, 2.9, 18.29], [3.33, 2.76, 19.08], [-4.3, 4.43, 19.08], [0.97, 1.51, 19.08], [2.52, 4.35, 19.98], [2.5, 1.48, 20.54], [-0.81, 7.38, 21.5], [-3.24, 5.71, 21.5], [4.06, 4.3, 21.5], [-2.51, 7.24, 22.33], [-2.5, 4.36, 22.88], [5.9, 4.16, 23.64], [-1.85, 5.84, 23.64], [3.48, 3.03, 23.64], [2.48, 1.65, 24.53], [5.02, 5.8, 7.33], [1.62, 3.08, 7.69], [-0.66, 1.4, 7.69], [-0.97, 4.21, 7.69], [-0.0, 2.9, 8.52], [-0.0, 8.69, 9.03], [0.84, 4.21, 9.9], [0.72, 1.51, 9.9], [-1.56, 2.97, 9.9], [-2.51, 1.45, 10.86], [-0.0, 2.9, 11.38], [4.2, 4.49, 12.33], [-3.23, 2.81, 12.33], [-0.97, 1.39, 12.33], [-2.51, 4.35, 13.12], [-2.51, 1.45, 13.74], [3.33, 5.65, 14.53], [-1.79, 2.98, 14.53], [5.99, 4.4, 14.53], [0.0, 2.9, 15.48], [7.53, 4.35, 15.93], [-0.82, 1.59, 16.88], [-0.72, 4.26, 16.88], [1.54, 2.84, 16.88], [-2.51, 1.45, 17.67], [-0.0, 2.9, 18.29], [-1.69, 2.76, 19.08], [5.74, 4.43, 19.08], [3.48, 5.85, 19.08], [-2.52, 4.35, 19.98], [-2.47, 1.44, 20.54], [1.66, 3.08, 21.53], [-0.67, 1.37, 21.53], [-0.99, 4.24, 21.53], [-0.0, 2.9, 22.45], [7.51, 4.35, 22.88], [0.89, 4.23, 23.71], [0.71, 1.46, 23.71], [-1.6, 3.0, 23.71], [-2.32, 1.38, 24.53], [-0.21, 2.87, 48.61], [3.84, 5.21, 48.62], [-3.69, 4.88, 48.62], [2.49, 2.87, 48.53], [6.41, 4.78, 48.67], [-1.12, 5.31, 48.66], [2.19, 7.22, 48.66], [2.5, 2.89, 45.82], [6.26, 5.06, 45.98], [-1.26, 5.06, 45.97], [2.5, 7.23, 45.97], [-2.5, 7.23, 45.01], [-6.29, 5.04, 45.01], [1.24, 5.08, 45.01], [-2.52, 2.89, 45.03], [-2.51, 7.23, 42.35], [-6.28, 5.06, 42.35], [1.25, 5.06, 42.35], [-2.51, 2.89, 42.35], [-0.01, 7.23, 41.46], [-3.77, 5.06, 41.46], [3.76, 5.06, 41.46], [-0.01, 2.89, 41.46], [-0.01, 7.23, 38.79], [-3.77, 5.06, 38.79], [3.76, 5.06, 38.79], [-0.01, 2.89, 38.79], [2.5, 7.23, 37.89], [-1.26, 5.06, 37.89], [6.27, 5.06, 37.89], [2.5, 2.89, 37.89], [2.5, 7.23, 35.22], [-1.26, 5.06, 35.22], [6.27, 5.06, 35.22], [2.5, 2.89, 35.22], [-2.52, 2.89, 34.32], [1.25, 5.06, 34.32], [-6.28, 5.06, 34.32], [-2.52, 7.23, 34.32], [-2.51, 2.89, 31.65], [1.25, 5.06, 31.65], [-6.28, 5.06, 31.65], [-2.51, 7.23, 31.65], [-0.0, 2.89, 30.78], [3.75, 5.05, 30.76], [-3.75, 5.06, 30.76], [-0.01, 7.25, 30.76], [-0.01, 2.9, 28.1], [3.76, 4.95, 28.07], [-3.68, 5.14, 28.07], [-0.12, 7.29, 28.07], [2.46, 2.83, 27.13], [-1.31, 0.8, 27.13], [-1.18, 5.07, 27.13], [2.5, 7.25, 27.39], [-5.02, 2.9, 24.82]], "relaxed_positions_A": [[-0.0, 5.8, 7.33], [-3.39, 3.08, 7.69], [1.85, 5.75, 7.69], [-5.99, 4.21, 7.69], [2.51, 7.24, 8.52], [2.51, 4.35, 9.03], [-4.18, 4.21, 9.9], [3.23, 5.86, 9.9], [0.95, 7.32, 9.9], [-0.0, 5.8, 10.86], [-5.02, 2.9, 11.38], [-0.82, 4.49, 12.33], [-0.72, 7.16, 12.33], [1.54, 5.74, 12.33], [0.0, 8.69, 13.12], [0.0, 5.79, 13.74], [-1.69, 5.65, 14.53], [0.72, 7.33, 14.53], [0.97, 4.4, 14.53], [2.51, 7.24, 15.48], [2.51, 4.35, 15.93], [1.69, 5.94, 16.88], [-5.74, 4.26, 16.88], [-3.48, 2.84, 16.88], [0.0, 5.79, 17.67], [2.51, 7.24, 18.29], [0.82, 7.1, 19.08], [0.72, 4.43, 19.08], [-1.54, 5.85, 19.08], [-0.01, 8.69, 20.04], [-0.03, 5.78, 20.49], [-3.34, 3.03, 21.4], [1.78, 5.72, 21.4], [-5.97, 4.29, 21.4], [2.51, 7.24, 22.07], [2.49, 4.32, 22.84], [-4.24, 4.2, 23.74], [3.25, 5.92, 23.74], [1.0, 7.26, 23.73], [-0.16, 5.69, 24.54], [2.51, 1.45, 7.33], [-0.88, 7.43, 7.69], [-3.17, 5.75, 7.69], [4.05, 4.21, 7.69], [5.02, 2.9, 8.52], [-2.51, 4.35, 9.03], [5.86, 4.21, 9.9], [-1.79, 5.86, 9.9], [3.46, 2.97, 9.9], [2.51, 1.45, 10.86], [5.02, 2.9, 11.38], [-5.84, 4.49, 12.33], [1.79, 2.81, 12.33], [-3.48, 5.74, 12.33], [2.51, 4.35, 13.12], [2.51, 1.45, 13.74], [0.82, 1.31, 14.53], [3.23, 2.98, 14.53], [-4.05, 4.4, 14.53], [-2.51, 7.24, 15.48], [-2.51, 4.35, 15.93], [-3.33, 5.94, 16.88], [4.3, 4.26, 16.88], [-0.97, 7.19, 16.88], [-5.02, 5.79, 17.67], [5.02, 2.9, 18.29], [3.33, 2.76, 19.08], [-4.3, 4.43, 19.08], [0.97, 1.51, 19.08], [2.51, 4.34, 20.04], [2.51, 1.48, 20.49], [-0.81, 7.37, 21.47], [-3.25, 5.71, 21.47], [4.06, 4.31, 21.47], [-2.51, 7.24, 22.33], [-2.48, 4.34, 22.84], [5.89, 4.2, 23.61], [-1.82, 5.84, 23.61], [3.46, 3.0, 23.61], [2.51, 1.64, 24.54], [5.02, 5.8, 7.33], [1.62, 3.08, 7.69], [-0.66, 1.4, 7.69], [-0.97, 4.21, 7.69], [-0.0, 2.9, 8.52], [-0.0, 8.69, 9.03], [0.84, 4.21, 9.9], [0.72, 1.51, 9.9], [-1.56, 2.97, 9.9], [-2.51, 1.45, 10.86], [-0.0, 2.9, 11.38], [4.2, 4.49, 12.33], [-3.23, 2.81, 12.33], [-0.97, 1.39, 12.33], [-2.51, 4.35, 13.12], [-2.51, 1.45, 13.74], [3.33, 5.65, 14.53], [-1.79, 2.98, 14.53], [5.99, 4.4, 14.53], [0.0, 2.9, 15.48], [7.53, 4.35, 15.93], [-0.82, 1.59, 16.88], [-0.72, 4.26, 16.88], [1.54, 2.84, 16.88], [-2.51, 1.45, 17.67], [0.0, 2.9, 18.29], [-1.69, 2.76, 19.08], [5.74, 4.43, 19.08], [3.48, 5.85, 19.08], [-2.51, 4.35, 20.04], [-2.48, 1.43, 20.49], [1.66, 3.06, 21.49], [-0.69, 1.37, 21.49], [-0.97, 4.26, 21.49], [0.0, 2.9, 22.43], [7.52, 4.37, 22.84], [0.84, 4.29, 23.65], [0.78, 1.47, 23.66], [-1.62, 2.93, 23.66], [-2.34, 1.35, 24.54], [-0.22, 2.88, 48.44], [3.83, 5.21, 48.44], [-3.7, 4.89, 48.44], [2.48, 2.88, 48.35], [6.41, 4.79, 48.49], [-1.13, 5.32, 48.48], [2.18, 7.22, 48.48], [2.49, 2.9, 45.64], [6.26, 5.07, 45.8], [-1.27, 5.07, 45.8], [2.49, 7.24, 45.8], [-2.5, 7.24, 44.83], [-6.3, 5.05, 44.83], [1.23, 5.09, 44.83], [-2.53, 2.9, 44.85], [-2.52, 7.24, 42.17], [-6.29, 5.07, 42.17], [1.24, 5.07, 42.17], [-2.52, 2.89, 42.17], [-0.02, 7.24, 41.28], [-3.78, 5.07, 41.28], [3.75, 5.07, 41.28], [-0.02, 2.9, 41.28], [-0.01, 7.24, 38.61], [-3.78, 5.07, 38.61], [3.75, 5.07, 38.61], [-0.01, 2.89, 38.61], [2.49, 7.24, 37.71], [-1.27, 5.07, 37.71], [6.26, 5.07, 37.71], [2.49, 2.9, 37.71], [2.5, 7.24, 35.04], [-1.27, 5.07, 35.04], [6.26, 5.07, 35.04], [2.5, 2.89, 35.04], [-2.52, 2.9, 34.15], [1.24, 5.07, 34.15], [-6.29, 5.07, 34.15], [-2.52, 7.24, 34.15], [-2.52, 2.89, 31.48], [1.24, 5.07, 31.48], [-6.29, 5.07, 31.48], [-2.52, 7.24, 31.48], [-0.01, 2.9, 30.6], [3.74, 5.05, 30.58], [-3.76, 5.07, 30.57], [-0.03, 7.26, 30.58], [-0.0, 2.91, 27.93], [3.76, 4.94, 27.89], [-3.66, 5.13, 27.89], [-0.11, 7.32, 27.89], [2.45, 2.8, 26.89], [-1.31, 0.82, 26.9], [-1.15, 5.08, 26.89], [2.51, 7.24, 27.27], [-5.02, 2.89, 24.7]], "largest_force_eV_per_A": 0.052}, "notes_on_the_results": {"warnings": ["The slab of NiTiO₃ carries a field, by which its levels are put 0.13 eV lower at the interface than in its middle. The values are less sure for that.", "Alone, the slab of AlSb has states deep in its gap, as a face that isn't fully reconstructed does. Its bare levels, the dipole and the work may therefore be far from a real surface's, and so may the line-up where the crystals hardly bond.", "Alone, the slab of AlSb has rearranged, moving an atom of Al by 2.9 Å. Its bare levels are that slab's, and the work is measured against it."]}, "run_times": ["structure search with the learned potential PET-MAD and D3 (176 atoms): 447 s on 16 vCPUs (AMD EPYC).", "r²SCAN+rVV10 potentials and edges of a bulk crystal in our DFT code, 2 runs (2 to 20 atoms): 8 to 50 s each on 16 vCPUs (AMD EPYC, Intel Xeon).", "HSE06 band edges of a bulk crystal in our DFT code (20 atoms): 26 s on 60 vCPUs (Intel Xeon).", "HSE06 band edges of a bulk crystal in our DFT code (2 atoms): 15 s on 16 vCPUs (AMD EPYC).", "r²SCAN+rVV10 relaxation of a slab in our DFT code, 5 runs (56 to 176 atoms): 55 to 3,847 s each on 16 vCPUs (AMD EPYC, Intel Xeon).", "r²SCAN+rVV10 single point of a slab in our DFT code, 2 runs (176 atoms): 730 to 1,197 s each on 60 vCPUs (Intel Xeon).", "r²SCAN+rVV10 single point of a slab in our DFT code, 3 runs (56 to 120 atoms): 72 to 241 s each on 16 vCPUs (AMD EPYC, Intel Xeon)."]}